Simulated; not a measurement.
{"material": "amorphous Sr₄₀Si₃₈Al₂₂ oxide", "family": "silicate, aluminate and oxynitride glasses", "design": {"Al": 22, "Mg": 0, "Sr": 40, "La": 0, "Y": 0, "Sc": 0, "Ta": 0, "Ti": 0, "nitrogen": 0}, "nominal_atomic_percent": {"Sr": 16.06, "Si": 15.26, "Al": 8.84, "O": 59.84}, "method": "One small cell of this glass, which a learned potential quenched from the melt. r²SCAN in the DFT code relaxed the atoms without spin, in a cell whose volume the potential had set, and HSE06 was run on the result. A gap lies between a cell's highest filled and lowest empty levels at Γ, so tail and defect states count. The formation energy is from the elements' crystals and O₂ and N₂ molecules, with no correction. The quench is many orders of magnitude faster than any real melt's, and the glass has no hydrogen or pores, so a deposited film may be denser or lighter. This composition may crystallise or unmix when it is really melted.", "check_against_measurements": "None of these values has been checked against measurements.", "atoms_in_the_cell": {"Al": 8, "O": 49, "Si": 12, "Sr": 13}, "shows_crystalline_order": false, "formation_energy_ev_per_atom": -3.15, "r2scan_gap_ev": 3.987, "hse06_gap_ev": 5.043, "relaxation": {"converged": true, "steps": 8, "energy_change_ev": -0.138, "largest_force_left_ev_per_angstrom": 0.03}, "structure_from_the_learned_potential": {"cubic_cell_side_angstrom": 10.651, "positions_angstrom": {"Al": [[7.277, 0.975, 4.275], [8.81, 6.133, 4.003], [1.27, 6.414, 3.756], [9.685, 9.11, 7.75], [9.949, 0.964, 9.665], [5.855, 10.609, 9.446], [9.727, 6.738, 10.192], [4.351, 7.991, 8.481]], "O": [[8.669, 1.648, 0.087], [7.634, 7.349, 4.511], [2.703, 7.513, 8.413], [8.646, 4.5, 4.692], [4.469, 9.644, 9.034], [8.45, 8.722, 6.546], [9.102, 8.078, 0.487], [9.384, 9.521, 4.133], [2.656, 0.551, 4.76], [4.16, 8.538, 3.898], [2.691, 4.501, 0.739], [0.676, 2.66, 6.185], [4.956, 3.6, 9.202], [5.796, 1.273, 8.242], [0.077, 2.319, 8.845], [6.471, 8.249, 1.125], [1.746, 7.825, 2.822], [0.535, 0.121, 10.56], [7.423, 1.56, 2.615], [5.778, 1.618, 4.918], [2.766, 10.099, 2.222], [0.222, 3.551, 0.78], [3.162, 1.624, 8.842], [0.608, 9.289, 7.024], [9.275, 10.625, 8.438], [3.921, 7.748, 1.372], [0.974, 4.669, 7.902], [6.107, 0.915, 0.304], [7.31, 3.724, 1.035], [9.176, 3.651, 7.239], [8.164, 5.765, 10.273], [3.151, 2.057, 2.587], [1.022, 5.002, 2.746], [8.548, 1.929, 5.129], [5.223, 7.799, 6.982], [6.958, 9.97, 4.733], [6.814, 3.595, 6.367], [4.29, 2.855, 6.723], [8.502, 5.702, 2.315], [0.75, 1.032, 3.015], [0.551, 6.125, 0.24], [5.148, 6.976, 9.761], [4.94, 4.07, 4.439], [9.731, 7.5, 8.595], [5.928, 5.834, 1.352], [8.136, 10.169, 1.346], [7.161, 9.351, 9.582], [2.442, 5.954, 4.967], [10.372, 6.678, 4.501]], "Si": [[7.534, 1.012, 1.078], [5.298, 7.223, 0.717], [0.183, 3.316, 7.567], [4.5, 2.322, 8.316], [8.374, 3.405, 5.832], [1.127, 4.841, 1.104], [3.196, 8.548, 2.632], [5.457, 3.056, 5.571], [2.371, 0.771, 3.188], [7.743, 8.92, 0.396], [8.166, 8.862, 4.934], [7.525, 5.306, 1.097]], "Sr": [[4.898, 6.541, 4.924], [0.961, 6.855, 6.807], [9.474, 3.121, 2.584], [3.024, 5.207, 9.164], [0.166, 0.423, 5.448], [1.979, 2.018, 0.322], [4.669, 10.105, 5.706], [7.441, 3.243, 9.219], [2.41, 3.494, 4.734], [10.604, 9.503, 2.005], [2.044, 9.975, 8.829], [7.278, 7.19, 8.073], [4.982, 3.431, 1.841]]}}, "structure_relaxed_by_dft": {"cubic_cell_side_angstrom": 10.651, "positions_angstrom": {"Al": [[7.289, 0.968, 4.306], [8.824, 6.16, 3.968], [1.291, 6.431, 3.758], [9.645, 9.134, 7.803], [9.932, 0.943, 9.671], [5.928, 10.568, 9.386], [9.727, 6.73, 10.215], [4.395, 7.963, 8.434]], "O": [[8.702, 1.64, 0.161], [7.64, 7.366, 4.489], [2.738, 7.52, 8.365], [8.676, 4.535, 4.684], [4.539, 9.646, 8.879], [8.457, 8.664, 6.568], [9.113, 8.047, 0.539], [9.385, 9.557, 4.18], [2.665, 0.565, 4.75], [4.145, 8.584, 3.922], [2.683, 4.499, 0.708], [0.647, 2.7, 6.193], [5.0, 3.609, 9.176], [5.85, 1.283, 8.234], [0.015, 2.321, 8.836], [6.47, 8.236, 1.168], [1.764, 7.85, 2.832], [0.525, 0.102, 10.547], [7.442, 1.514, 2.624], [5.777, 1.636, 4.898], [2.754, 10.12, 2.213], [0.214, 3.569, 0.799], [3.207, 1.613, 8.843], [0.582, 9.327, 7.107], [9.177, 0.006, 8.455], [3.925, 7.758, 1.391], [0.947, 4.683, 7.944], [6.155, 0.883, 0.259], [7.256, 3.705, 1.028], [9.134, 3.708, 7.238], [8.159, 5.739, 10.269], [3.131, 2.076, 2.564], [1.064, 5.006, 2.751], [8.533, 1.967, 5.136], [5.285, 7.658, 6.971], [6.949, 9.971, 4.8], [6.787, 3.662, 6.31], [4.304, 2.849, 6.715], [8.485, 5.692, 2.29], [0.746, 1.053, 3.015], [0.555, 6.131, 0.26], [5.141, 6.991, 9.771], [4.883, 4.081, 4.426], [9.71, 7.501, 8.629], [5.906, 5.819, 1.327], [8.151, 10.134, 1.35], [7.174, 9.259, 9.594], [2.449, 5.991, 4.985], [10.381, 6.718, 4.464]], "Si": [[7.544, 0.969, 1.094], [5.296, 7.231, 0.719], [0.145, 3.342, 7.579], [4.54, 2.315, 8.314], [8.358, 3.448, 5.816], [1.131, 4.847, 1.113], [3.201, 8.585, 2.644], [5.439, 3.072, 5.542], [2.361, 0.798, 3.185], [7.747, 8.877, 0.419], [8.167, 8.864, 4.965], [7.503, 5.278, 1.082]], "Sr": [[4.895, 6.554, 4.87], [0.929, 6.897, 6.808], [9.5, 3.078, 2.592], [3.016, 5.221, 9.136], [0.187, 0.434, 5.492], [1.937, 2.023, 0.292], [4.655, 10.144, 5.734], [7.472, 3.152, 9.24], [2.379, 3.531, 4.746], [10.61, 9.501, 2.021], [2.075, 9.913, 8.879], [7.317, 7.036, 8.034], [4.886, 3.469, 1.771]]}}, "run_times": ["a learned potential's quench at 7 K/ps in LAMMPS, 4 melts to a run, 4 runs (398 to 401 atoms): 3,312 to 3,410 s each on 4 vCPUs (AMD EPYC).", "a learned potential's quench of 6 small cells in LAMMPS (82 atoms): 180 s on 4 vCPUs (AMD EPYC).", "r²SCAN relaxation, 6 runs (77 to 82 atoms): 24 to 38 s each on 16 vCPUs (AMD EPYC, Intel Xeon).", "r²SCAN single point, 6 runs (77 to 82 atoms): 7 to 12 s each on 16 vCPUs (AMD EPYC, Intel Xeon).", "HSE06 single point, 6 runs (77 to 82 atoms): 16 to 39 s each on 16 vCPUs (AMD EPYC, Intel Xeon)."]}